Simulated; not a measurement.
{"subject": "a clean grain boundary", "material": "NiSi (MnP type)", "boundary": "(310) twin boundary", "method": "Plane-wave PAW DFT in our DFT code, at 0 K, without vibrations or spin–orbit coupling. The cell is a periodic bicrystal of 128 atoms, with two equivalent boundaries about 12 Å apart. r²SCAN relaxed its atoms (to 0.01 eV/Å, from a shaken start in place of the program's test for saddles) and its third vector, with the other two held at r²SCAN's bulk lattice. The boundary's energy is the bicrystal's excess over the perfect crystal, on the same k-points in the plane. The work of separation is the energy to part one boundary into two faces in the same repeat, so it has no plastic work and no larger reconstruction. The faces are as the cut leaves them, and may keep part of the boundary. r²SCAN relaxed the faces on a coarser mesh, and their energy is on the bicrystal's. The values in PBEsol and RPBE are single points on r²SCAN's structures, scaled evenly to each method's own bulk volume. The bicrystal's mesh has 56 k-points, a Gaussian smearing of 0.15 eV is extrapolated to none, and the smooth cutoff's middle is 480 eV in r²SCAN, 450 eV in PBEsol and 450 eV in RPBE. The search for lower electronic states was on for these energies.", "search": "Potentials only proposed the structures. 2,203 trials, many with annealing, varied the grains' slide and the boundary's number of atoms, in one coincidence cell alone, at the crystal's own composition. Most ran on the learned potential NEP89, and the learned potential PET-MAD ranked the best. The first two searches, which were independent, ended on the same energy. r²SCAN relaxed 3 candidates, and this is the lowest that ended soundly, or the simplest within 0.003 J/m² plus 0.7% of it. The cut is the weakest that the potential found among 131 flat and wavy ones, with the two weakest compared in r²SCAN.", "lab_check": "Our energies of conducting compounds' boundaries have no lab check, as we found no usable measurement.", "our_tests": "These are of samples from all our crystals. Of 62 boundaries searched again, about three times as long and from other seeds, 4 fell by 3 to 5% in energy and no other by over 1%. In 30, grains 1.7 times as thick changed the energy by 1.3% on average (at most 6.5%), and the excess volume by 0.03 Å (10% of its mean). Relaxing 13 again, with no symmetry and the program's own tolerances and test for saddles, left 12 within 0.5%, while one grain of the other transformed. On six, VASP's r²SCAN was within 3% of our DFT code's in the work of separation, and in the energy within 4%, or 0.003 J/m² for a twin of 0.02.", "doubts": ["Its work of separation is an upper bound, as a larger repeat or a further search may find a weaker cut."], "geometry": {"relation": "The upper grain is the lower one turned by 180° about the boundary's normal.", "disorientation_deg": 54, "lower_grain's_directions": {"x": "[001]", "y": "[1-30]"}, "r²SCAN_lattice_constants_A": [5.111, 3.345, 5.569], "space_group": "Pnma", "in_series": ["twins by 180° about the boundary's normal"]}, "boundary_energy_J_m2": {"r²SCAN": 0.884, "PBEsol": 0.88, "RPBE": 0.774}, "work_of_separation_J_m2": {"r²SCAN": 3.39, "PBEsol": 3.69, "RPBE": 2.71}, "agreement": "The methods agree on the sign of the boundary's energy, and span 12% of r²SCAN's value. The methods agree on the sign of the work of separation, and span 29% of r²SCAN's value.", "r²SCAN_form": {"about": "A bond joins unlike atoms within 2.94 Å, so any between like atoms go uncounted. An atom is disturbed if its nearest shells, of twelve or more atoms, lie, as a root mean square, over a tenth of the shortest bond from their places in either grain. A hole's radius is the distance from its middle to the nearest nucleus. Counts are for one boundary.", "excess_volume_A3_per_A2": 0.1, "repeat_in_coincidence_cells": 1, "repeat's_area_A2": 62.7, "the_boundary's_plane_is": "no mirror or glide plane", "disturbed_atoms_per_nm2": 41.5, "net_bonds_missing_per_nm2": 6.4, "bonds_cut_in_separation_per_nm2": 23.9, "shortest_distances_A": {"bicrystal": {"Ni–Ni": 2.36, "Ni–Si": 2.17, "Si–Si": 2.5}, "bulk": {"Ni–Ni": 2.64, "Ni–Si": 2.26, "Si–Si": 2.65}}, "roomiest_hole's_radius_A": {"bicrystal": 2.08, "bulk": 1.93}}, "r²SCAN_sites": {"about": "The 12 most disturbed of the boundary's unlike sites, and then the bulk's.", "columns": ["element", "height_over_the_boundary_A", "in_each_repeat", "bonds", "shortest_bond_A", "mean_bond_A", "voronoi_volume_A3", "bader_charge_e"], "rows": [["Ni", 0.51, 1, 5, 2.17, 2.29, 11.2, -0.57], ["Ni", -0.16, 1, 6, 2.23, 2.37, 11.9, -0.43], ["Si", 0.47, 1, 4, 2.28, 2.29, 13.2, 0.5], ["Si", -0.45, 1, 5, 2.23, 2.34, 12.7, 0.36], ["Ni", -1.0, 1, 6, 2.27, 2.35, 11.6, -0.5], ["Ni", 0.43, 1, 6, 2.29, 2.38, 11.8, -0.44], ["Si", -1.09, 1, 6, 2.26, 2.32, 12.7, 0.49], ["Ni", -0.46, 1, 5, 2.22, 2.3, 11.5, -0.59], ["Si", 0.44, 1, 8, 2.17, 2.39, 11.7, 0.56], ["Ni", -1.93, 1, 6, 2.3, 2.36, 11.4, -0.43], ["Si", -0.95, 1, 5, 2.33, 2.35, 13.4, 0.43], ["Si", -0.18, 1, 6, 2.31, 2.37, 13.0, 0.42], ["Ni", "bulk", null, 6, 2.26, 2.34, 11.5, -0.53], ["Si", "bulk", null, 6, 2.26, 2.34, 12.3, 0.53]]}, "r²SCAN_other_forms": [{"repeat_in_coincidence_cells": 1, "boundary_energy_J_m2": 1.003, "excess_volume_A3_per_A2": 0.17}, {"repeat_in_coincidence_cells": 1, "boundary_energy_J_m2": 1.048, "excess_volume_A3_per_A2": 0.11}], "r²SCAN_structure": {"about": "The relaxed bicrystal, in Cartesian Å. One boundary lies at z = 12.24, and the other at about 0.", "cell": [[5.569, 0.0, 0.0], [0.0, 11.261, 0.0], [0.0, 0.0, 24.482]], "atoms": ["Ni 5.56 3.05 0.43", "Si 1.14 5.45 0.44", "Si 4.08 7.12 0.47", "Ni 2.49 3.75 0.51", "Si 2.31 11.16 1.32", "Si 4.96 9.40 1.34", "Ni 3.60 1.73 1.36", "Ni 0.59 7.50 1.38", "Si 4.17 4.07 1.96", "Ni 2.77 6.06 2.00", "Si 1.40 2.18 2.03", "Ni 0.08 0.27 2.04", "Ni 0.76 4.47 2.62", "Si 2.21 8.21 2.81", "Si 4.95 6.34 2.85", "Ni 3.52 10.10 2.95", "Si 4.12 1.09 3.53", "Ni 2.85 3.02 3.56", "Ni 0.02 8.61 3.59", "Si 1.34 10.51 3.67", "Si 2.20 5.24 4.21", "Ni 0.76 1.51 4.26", "Si 5.06 3.44 4.31", "Ni 3.50 7.13 4.39", "Ni 0.03 5.65 5.03", "Si 4.10 9.36 5.11", "Ni 2.85 0.05 5.15", "Si 1.33 7.55 5.17", "Si 2.27 2.28 5.76", "Ni 3.52 4.22 5.82", "Ni 0.73 9.77 5.86", "Si 5.06 0.46 5.91", "Ni 0.06 2.70 6.51", "Si 4.13 6.42 6.57", "Si 1.34 4.62 6.61", "Ni 2.82 8.31 6.72", "Si 2.26 10.56 7.33", "Ni 0.74 6.82 7.35", "Ni 3.52 1.23 7.40", "Si 5.02 8.73 7.48", "Si 4.12 3.47 8.01", "Ni 0.03 10.98 8.10", "Si 1.30 1.63 8.13", "Ni 2.82 5.39 8.14", "Ni 0.73 3.86 8.78", "Si 2.22 7.59 8.93", "Si 5.02 5.78 8.94", "Ni 3.52 9.53 8.99", "Ni 2.83 2.44 9.58", "Si 1.32 9.92 9.64", "Si 4.11 0.48 9.69", "Ni 0.04 8.01 9.70", "Si 2.23 4.65 10.28", "Ni 0.80 0.87 10.31", "Si 5.05 2.76 10.40", "Ni 3.55 6.51 10.47", "Ni 0.08 4.93 11.08", "Si 3.97 8.82 11.15", "Ni 2.72 10.71 11.24", "Si 1.37 6.88 11.30", "Ni 3.51 3.63 11.78", "Si 2.35 1.72 11.79", "Si 0.50 10.43 12.07", "Ni 4.64 1.04 12.08", "Ni 0.01 8.21 12.67", "Si 4.43 5.81 12.68", "Si 1.48 4.14 12.71", "Ni 3.08 7.51 12.75", "Si 3.26 0.10 13.56", "Si 0.61 1.86 13.58", "Ni 1.97 9.54 13.60", "Ni 4.98 3.76 13.62", "Si 1.40 7.19 14.20", "Ni 2.80 5.21 14.24", "Si 4.17 9.08 14.27", "Ni 5.49 10.99 14.28", "Ni 4.81 6.79 14.86", "Si 3.36 3.05 15.05", "Si 0.62 4.92 15.09", "Ni 2.05 1.16 15.19", "Si 1.45 10.18 15.77", "Ni 2.72 8.24 15.80", "Ni 5.55 2.65 15.83", "Si 4.23 0.75 15.91", "Si 3.37 6.02 16.45", "Ni 4.81 9.75 16.50", "Si 0.51 7.82 16.55", "Ni 2.07 4.14 16.63", "Ni 5.54 5.61 17.27", "Si 1.47 1.90 17.36", "Ni 2.72 11.22 17.39", "Si 4.24 3.71 17.41", "Si 3.30 8.98 18.00", "Ni 2.04 7.04 18.06", "Ni 4.84 1.49 18.10", "Si 0.51 10.80 18.15", "Ni 5.51 8.56 18.75", "Si 1.44 4.84 18.81", "Si 4.23 6.64 18.85", "Ni 2.75 2.95 18.96", "Si 3.31 0.70 19.57", "Ni 4.83 4.44 19.59", "Ni 2.05 10.03 19.64", "Si 0.55 2.53 19.72", "Si 1.45 7.79 20.25", "Ni 5.54 0.29 20.34", "Si 4.27 9.63 20.37", "Ni 2.75 5.87 20.38", "Ni 4.84 7.40 21.02", "Si 3.35 3.67 21.17", "Si 0.54 5.48 21.18", "Ni 2.05 1.73 21.23", "Ni 2.74 8.82 21.82", "Si 4.24 1.35 21.88", "Si 1.46 10.78 21.93", "Ni 5.52 3.25 21.94", "Si 3.34 6.61 22.52", "Ni 4.77 10.39 22.55", "Si 0.52 8.50 22.64", "Ni 2.02 4.75 22.71", "Ni 5.49 6.34 23.32", "Si 1.59 2.44 23.39", "Ni 2.85 0.55 23.48", "Si 4.20 4.38 23.54", "Ni 2.06 7.63 24.02", "Si 3.21 9.54 24.03", "Si 5.07 0.83 24.31", "Ni 0.93 10.22 24.32"]}, "run_times": ["search for the boundary's low forms, on the learned potential NEP89 (in LAMMPS) and the learned potential PET-MAD, 2 runs: 1,344 to 1,502 s each on 16 vCPUs (AMD EPYC, Intel Xeon).", "r²SCAN relaxation of the bulk, in our DFT code (8 atoms): 140 s on 16 vCPUs (AMD EPYC).", "r²SCAN relaxation of one form of the boundary, with single points of it and of the perfect crystal, in our DFT code, 3 runs (128 atoms): 270 to 415 s each on 16 vCPUs (AMD EPYC).", "r²SCAN single points of the bicrystal and the perfect crystal, in our DFT code, 3 runs (128 atoms): 578 to 847 s each on 32 vCPUs (AMD EPYC).", "search for the weakest cut, on the learned potential PET-MAD (128 atoms): 86 s on 16 vCPUs (Intel Xeon).", "r²SCAN relaxation and single point of the cleaved cell, in our DFT code, 2 runs (128 atoms): 735 to 1,258 s each on 32 vCPUs (AMD EPYC).", "PBEsol relaxation of the bulk, in our DFT code (8 atoms): 64 s on 16 vCPUs (AMD EPYC).", "PBEsol single points of the bicrystal and the perfect crystal, in our DFT code (128 atoms): 412 s on 16 vCPUs (AMD EPYC).", "PBEsol single point of the cleaved cell, in our DFT code (128 atoms): 360 s on 32 vCPUs (AMD EPYC).", "RPBE relaxation of the bulk, in our DFT code (8 atoms): 64 s on 16 vCPUs (AMD EPYC).", "RPBE single points of the bicrystal and the perfect crystal, in our DFT code (128 atoms): 409 s on 16 vCPUs (AMD EPYC).", "RPBE single point of the cleaved cell, in our DFT code (128 atoms): 417 s on 32 vCPUs (AMD EPYC)."]}